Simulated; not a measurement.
{"title": "O dissolved in Os, between its sites and at its vacancies", "series": ["Light impurities in Os, at vacancies", "Light impurities in Os, between the sites", "O in elemental metals, at vacancies", "O in elemental metals, between the sites"], "method": "Plane-wave PAW DFT in VASP 6.6.1, in a neutral periodic cell of the ideal crystal, of fixed size, with no spin–orbit coupling. The supercells have no spin, though PBEsol tested the guest's main structures for a moment. The learned potentials PET-OMat-S 1.0 and PET-MAD-S 1.6 proposed structures and shaped the optimiser's steps, and give none of the values. r²SCAN relaxed them with quicker settings: a coarse 3×3×2 k-mesh, a smearing of 0.2 eV, a cutoff of 400 eV, and softer PAW datasets, some with fewer semicore shells. Those also gave the guest's force constants, by central differences with the host held still. Its final energies are single points at 500 eV, with the recommended or harder datasets, on a 5×5×5 mesh in the coarse mesh's density (Harris's energy), extrapolated from a smearing of 0.1 eV to none. For those each structure was given any symmetry that it had within 0.1 Å, and stretched to those datasets' lattice, which was relaxed at 800 eV. r²SCAN+rVV10, PBEsol and RPBE gave single points at those structures on the coarse mesh, stretched to each one's own lattice (for r²SCAN+rVV10 only to first order, by the pressure), and take r²SCAN's correction for the mesh and its force constants. Each relaxed its own gases and elements.", "search": "Each potential relaxed the guest from starts all over the crystal and within 2.8 Å of each vacancy, and shook the lowest forms. r²SCAN screened the unlike low ones by single points, and relaxed the likeliest. A lower form can be missed, and the guest meets no other defect or guest. Twenty random cases were searched again, harder and from another seed but with the same potentials. They gave no lower interstitial, and one trap that was 0.04 eV lower. ", "definitions": "A solution energy is that of putting one guest atom in the crystal, in the lowest form found, and is positive where that costs energy. It's static unless it has the zero-point energies, of the guest and the gas alone. At a vacancy the guest may take the empty site or lie beside it, and the removed atom joins the host. A binding energy is that gained when an interstitial guest meets a vacancy that is already there. A solubility is the guests per host atom in equilibrium with 1 bar of each named gas, for an ideal gas and guests that don't meet. Above about −2 it only says how far the guest's activity must fall for the solution to be dilute, and any compound that the guest forms with the host would cap it. Values at a temperature count the guest's own harmonic vibrations and its equivalent places, but not the host's vibrations, expansion, melting or changes of phase, which can be worth a decade or two. A relaxation volume is the defect's swelling of the crystal at a fixed shape: the rise in the cell's pressure times its volume, over the bulk modulus for an even scaling of the perfect crystal. A free crystal's can differ much where the crystal is anisotropic or its atoms shift under pressure, and a small one even in sign. The strain energy is roughly what the even swelling would release, and hasn't been taken off.", "known_errors": "The main method was set against measurements of B, C, N or O in metals, few of which are the metals of chips: 4 heats of solution were off by 35% on average (0.32 eV, at worst 0.76, and 1 too high), and their changes between hosts by 29%, with the right sign in 3 of the 3 large ones; 3 heats of solution under −2 eV were off by 3% on average (0.18 eV, at worst 0.25, and 2 too high), and their changes between hosts by 15%, with the right sign in 2 of the 2 large ones; 3 solubilities were off by 1.6 decades on average (at worst 1.6, and 1 too high). That missed our marks for the heats of solution. Any other quantity here is unchecked. In tests, a still finer mesh moved solution and binding energies by up to 0.07 eV (6%) in eight cases, harder datasets at 600 eV by up to 0.04 eV (1%) in six, and a self-consistent density moved five solution energies by up to 0.03 eV (1%). Seventeen metals' vacancies were within 3% of a second program's. The fine mesh's own correction can be 0.6 eV (20 to 60%), so the other methods, which borrow it, aren't wholly independent. The cell's size wasn't tested. Relaxation volumes come from the coarse mesh, and were up to 12% off for five interstitials, and probably about 20% for copper's vacancy, though one doubtful test gave 50%.", "host": {"name": "Os", "structure": "hexagonal close-packed", "space_group": "P6_3/mmc (194)", "r²SCAN lattice constants, Å": [2.74, 2.74, 4.322], "r²SCAN bulk modulus, under a uniform stretch with no relaxation, GPa": 436, "supercell": "96 sites, about 11 Å or more from their images"}, "forms": {"as an interstitial": {"solution energy, eV": {"from O₂ gas": {"static": {"r²SCAN": 2.54, "r²SCAN+rVV10": 2.48, "PBEsol": 2.53, "RPBE": 2.89}, "with zero-point energies": {"r²SCAN": 2.62, "r²SCAN+rVV10": 2.57, "PBEsol": 2.62, "RPBE": 2.98}}, "from H₂O, leaving H₂": {"static": {"r²SCAN": 5.02, "r²SCAN+rVV10": 4.97, "PBEsol": 5.17, "RPBE": 5.26}, "with zero-point energies": {"r²SCAN": 4.85, "r²SCAN+rVV10": 4.8, "PBEsol": 5.0, "RPBE": 5.1}}}, "agreement": "r²SCAN, r²SCAN+rVV10, PBEsol and RPBE put the static solution energy from O₂ gas from 2.48 to 2.89 eV, a spread of 16% of r²SCAN's value.", "log₁₀ of the solubility in this form": {"under O₂": {"100 °C": {"r²SCAN": -39.8, "r²SCAN+rVV10": -39.1, "PBEsol": -39.7, "RPBE": -44.6}, "400 °C": {"r²SCAN": -24.2, "r²SCAN+rVV10": -23.8, "PBEsol": -24.2, "RPBE": -26.9}, "800 °C": {"r²SCAN": -17.0, "r²SCAN+rVV10": -16.7, "PBEsol": -17.0, "RPBE": -18.7}}, "under H₂O and H₂": {"100 °C": {"r²SCAN": -68.1, "r²SCAN+rVV10": -67.4, "PBEsol": -70.1, "RPBE": -71.4}, "400 °C": {"r²SCAN": -38.8, "r²SCAN+rVV10": -38.4, "PBEsol": -39.9, "RPBE": -40.6}, "800 °C": {"r²SCAN": -25.0, "r²SCAN+rVV10": -24.8, "PBEsol": -25.7, "RPBE": -26.2}}}, "r²SCAN's lowest form": {"form": "The guest lies 1.51 Å from the nearest site, which is one of Os.", "guest's nearest atoms' distances, Å": {"Os": [1.9, 1.94, 1.94, 1.94]}, "guest's Bader charge, e": -0.97, "guest's Bader volume, Å³": 6.8, "quanta of the guest's vibrations, meV": [84, 84, 102], "relaxation volume, Å³": 11.2, "strain energy of the fixed cell, eV": 0.13, "atoms around the guest (x y z from it, Å)": "Os 0.00 0.00 1.90; Os -1.54 0.89 -0.77; Os 1.54 0.89 -0.77; Os 0.00 -1.78 -0.77; Os 0.00 0.00 -2.83; Os 2.74 0.01 1.53; Os -2.74 0.01 1.53; Os -1.37 2.37 1.53; Os 1.37 2.37 1.53; Os 1.36 -2.37 1.53; Os -1.36 -2.37 1.53; Os 0.00 3.16 -0.65; Os 2.73 -1.58 -0.65; Os -2.73 -1.58 -0.65"}}, "at a vacancy": {"lone vacancy's formation energy, eV": {"r²SCAN": 3.33, "r²SCAN+rVV10": 3.5, "PBEsol": 3.55, "RPBE": 3.13}, "solution energy, with the making of the vacancy, eV": {"from O₂ gas": {"static": {"r²SCAN": 2.33, "r²SCAN+rVV10": 2.35, "PBEsol": 2.4, "RPBE": 2.57}, "with zero-point energies": {"r²SCAN": 2.38, "r²SCAN+rVV10": 2.4, "PBEsol": 2.45, "RPBE": 2.62}}, "from H₂O, leaving H₂": {"static": {"r²SCAN": 4.82, "r²SCAN+rVV10": 4.84, "PBEsol": 5.04, "RPBE": 4.94}, "with zero-point energies": {"r²SCAN": 4.61, "r²SCAN+rVV10": 4.63, "PBEsol": 4.84, "RPBE": 4.74}}}, "binding energy, eV": {"static": {"r²SCAN": 3.53, "r²SCAN+rVV10": 3.64, "PBEsol": 3.68, "RPBE": 3.45}, "with zero-point energies": {"r²SCAN": 3.57, "r²SCAN+rVV10": 3.67, "PBEsol": 3.71, "RPBE": 3.48}}, "agreement": "r²SCAN, r²SCAN+rVV10, PBEsol and RPBE put the static binding energy from 3.45 to 3.68 eV, a spread of 7% of r²SCAN's value.", "log₁₀ of the vacancies per host atom that would trap half of the guests": {"100 °C": {"r²SCAN": -48.3, "r²SCAN+rVV10": -49.7, "PBEsol": -50.3, "RPBE": -47.1}, "400 °C": {"r²SCAN": -26.9, "r²SCAN+rVV10": -27.7, "PBEsol": -28.0, "RPBE": -26.3}, "800 °C": {"r²SCAN": -17.0, "r²SCAN+rVV10": -17.5, "PBEsol": -17.7, "RPBE": -16.6}}, "log₁₀ of the solubility in this form, with vacancies in equilibrium": {"under O₂": {"100 °C": {"r²SCAN": -36.4, "r²SCAN+rVV10": -36.7, "PBEsol": -37.4, "RPBE": -39.7}, "400 °C": {"r²SCAN": -22.2, "r²SCAN+rVV10": -22.4, "PBEsol": -22.8, "RPBE": -24.1}, "800 °C": {"r²SCAN": -15.6, "r²SCAN+rVV10": -15.7, "PBEsol": -15.9, "RPBE": -16.7}}, "under H₂O and H₂": {"100 °C": {"r²SCAN": -64.7, "r²SCAN+rVV10": -65.0, "PBEsol": -67.7, "RPBE": -66.5}, "400 °C": {"r²SCAN": -36.8, "r²SCAN+rVV10": -36.9, "PBEsol": -38.4, "RPBE": -37.7}, "800 °C": {"r²SCAN": -23.6, "r²SCAN+rVV10": -23.7, "PBEsol": -24.7, "RPBE": -24.3}}}, "in r²SCAN": {"form": "The guest lies 1.01 Å from the nearest site, which is one of Os. Site with no atom of its own within 0.7 Å: Os (1.0 Å from the guest).", "guest's nearest atoms' distances, Å": {"Os": [2.0, 2.0, 2.0]}, "guest's Bader charge, e": -0.85, "guest's Bader volume, Å³": 8.6, "quanta of the guest's vibrations, meV": [65, 65, 68], "relaxation volume, Å³": 0.0, "strain energy of the fixed cell, eV": 0.0, "atoms around the guest (x y z from it, Å)": "Os 1.42 -0.82 1.15; Os -1.42 -0.82 1.15; Os 0.00 1.64 1.15; Os 2.78 0.00 -1.02; Os -2.78 0.00 -1.02; Os -1.39 2.40 -1.02; Os 1.39 2.40 -1.02; Os 1.39 -2.40 -1.02; Os -1.39 -2.40 -1.02; Os 0.00 0.00 3.34; Os 2.74 1.58 1.13; Os -2.74 1.58 1.13; Os 0.00 -3.17 1.13"}}}, "run_times": ["a perfect crystal, relaxed in r²SCAN in VASP, 3 runs (2 atoms): 108 to 177 s each on 32 vCPUs (AMD EPYC).", "a perfect crystal, relaxed in PBEsol in VASP, 2 runs (2 atoms): 69 to 79 s each on 32 vCPUs (AMD EPYC).", "a perfect crystal, relaxed in RPBE in VASP, 2 runs (2 atoms): 114 to 118 s each on 32 vCPUs (AMD EPYC).", "a perfect crystal, relaxed in r²SCAN+rVV10 in VASP, 2 runs (2 atoms): 134 s each on 32 vCPUs (AMD EPYC, Intel Xeon).", "a reference gas, relaxed in r²SCAN in VASP, with its vibrations, 3 runs (2 to 3 atoms): 197 to 478 s each on 16 vCPUs (AMD EPYC).", "a reference gas, relaxed in PBEsol in VASP, with its vibrations, 3 runs (2 to 3 atoms): 195 to 297 s each on 16 vCPUs (AMD EPYC, Intel Xeon).", "a reference gas, relaxed in RPBE in VASP, with its vibrations, 3 runs (2 to 3 atoms): 90 to 297 s each on 16 vCPUs (AMD EPYC, Intel Xeon).", "a reference gas, relaxed in r²SCAN+rVV10 in VASP, with its vibrations, 3 runs (2 to 3 atoms): 550 to 1,077 s each on 16 vCPUs (AMD EPYC).", "single points in r²SCAN and r²SCAN+rVV10 in VASP, with Bader charges by critic2, and r²SCAN's levels on the fine mesh, 7 runs (95 to 97 atoms): 2,181 to 5,693 s each on 32 vCPUs (AMD EPYC, Intel Xeon).", "a PBEsol single point in VASP, on the coarse mesh, 7 runs (95 to 97 atoms): 780 to 1,857 s each on 16 vCPUs (AMD EPYC, Intel Xeon).", "a RPBE single point in VASP, on the coarse mesh, 7 runs (95 to 97 atoms): 1,015 to 1,817 s each on 16 vCPUs (AMD EPYC, Intel Xeon).", "a search for forms and paths with the learned potential PET-OMat-S 1.0, which only proposes structures (97 atoms): 315 s on 8 vCPUs (Intel Xeon).", "a search for forms and paths with the learned potential PET-MAD-S 1.6, which only proposes structures (97 atoms): 511 s on 8 vCPUs (Intel Xeon).", "the choice of the next runs, with any further paths from the learned potential PET-OMat-S 1.0, 3 runs: 2 to 23 s each on 4 vCPUs (AMD EPYC, Intel Xeon).", "a r²SCAN single point in VASP, to screen a proposed structure, 13 runs (96 to 97 atoms): 891 to 2,264 s each on 16 vCPUs (AMD EPYC, Intel Xeon).", "a r²SCAN relaxation in VASP, with the guest's force constants, 2 runs (96 to 97 atoms): 5,789 to 5,876 s each on 32 vCPUs (AMD EPYC).", "a r²SCAN search for a saddle in VASP, with the guest's force constants and a descent to its ends, 3 runs (97 atoms): 5,714 to 8,435 s each on 32 vCPUs (AMD EPYC).", "PBEsol single points in VASP, with and without spin, 3 runs (96 to 97 atoms): 2,066 to 3,605 s each on 16 vCPUs (AMD EPYC, Intel Xeon).", "a search for single sites' forms with the learned potential PET-MAD-S 1.6, which only proposes structures (95 atoms): 138 s on 4 vCPUs (Intel Xeon).", "a search for single sites' forms with the learned potential PET-OMat-S 1.0, which only proposes structures (95 atoms): 86 s on 4 vCPUs (Intel Xeon).", "a r²SCAN relaxation in VASP (95 atoms): 1,424 s on 32 vCPUs (Intel Xeon).", "a search for the guest's forms at a vacancy with the learned potential PET-OMat-S 1.0, which only proposes structures (96 atoms): 79 s on 8 vCPUs (AMD EPYC).", "a search for the guest's forms at a vacancy with the learned potential PET-MAD-S 1.6, which only proposes structures (96 atoms): 166 s on 8 vCPUs (Intel Xeon)."]}